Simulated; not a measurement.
{"subject": "Diffusion of Si along the (11-22)[1-100] symmetric tilt boundary of Ru (hcp)", "series": ["Solutes and the host's own atoms diffusing along the (11-22)[1-100] symmetric tilt boundary of Ru (hcp), in which the moving element changes", "Diffusion of Si along grain boundaries of Ru (hcp), in which the boundary changes", "Diffusion of Si along the (11-22)[1-100] symmetric tilt boundary of metals, in which the host changes"], "method": "Plane-wave PAW r²SCAN, at a cutoff of 450 eV, with no spin–orbit coupling, zero-point energy, tunnelling or entropy. The periodic cell has 176 sites and one defect, 10.1 Å from its images. Its size is fixed, as are the atoms at its second boundary, 12.7 Å away. The perfect crystal's cell has 96 sites, and meshes that are about as dense. A learned potential proposed the defect's forms and the hops between them, some of several atoms at once, within about 4.5 Å of the boundary. An optimiser of ours then relaxed on r²SCAN's forces the forms that might be lowest, and the forms and saddles of the lowest routes, aiming at 0.03 eV/Å, on 4 k-points and with a Gaussian smearing of 0.25 eV. Those runs had no spin. It passed by those of the host's hops that the potential, corrected by the case's DFT results, put about 0.3 eV or more under their route's top. Hops in which atoms pass from site to site in a ring round the cell were left out. Each relaxed hop was traced from end to end, in steps that move no atom by more than about 1 Å, so a short one may have no points but its ends and its top. No frequencies were calculated. Each energy is a single point on 25 k-points, with a search for lower electronic states, extrapolated from a smearing of 0.15 eV. There the program solves a few k-points and interpolates to the rest, and the search's trials take a coarser mesh. The other methods are such single points on r²SCAN's deciding structures, on 25 k-points, scaled to their own volume of Ru: PBEsol (360 eV, lengths × 0.9954) and RPBE (360 eV, lengths × 1.0116). Lengths, charges and moments are r²SCAN's. A route is a chain of hops that carries Si on without end, at least partly along the named direction, and its migration barrier is its highest point over that defect's lowest form. A guest and its vacancy or extra atom travel together, within about half the cell's width, so routes on which they part are left out. Each activation energy counts from the lowest state in its own cell, so where the boundary binds the mover it can have a higher one than the crystal and still carry more. An activation energy adds the cost of forming that defect from the lowest state of Si in the same cell, with the host's atoms taken from or given to the perfect crystal.", "known_errors": "In random cases without a gap, a second search, twice as hard and on another potential, changed the easiest direction's value by 0.03 eV on average (2% of the mean value), and by over 0.1 eV in 4 of 32, and the other direction's by 0.02 eV on average (1% of the mean value), and by over 0.1 eV in 3 of 32. In tests, mostly of metals' grain boundaries, a new search in a cell of about twice the area changed the easiest direction's value by 0.15 eV on average (8% of the mean value), and by over 0.1 eV in 7 of 12, and the other direction's by 0.13 eV on average (6% of the mean value), and by over 0.1 eV in 3 of 11. One ordered boundary or interface at 0 K isn't a real one, which is more disordered and has many routes.", "lab_check": "This sort missed its lab check, of activation energies in metals. Differences between guests in one metal were off by 0.41 eV, or 148% of their measured size. Differences between metals' self-diffusion were off by 0.50 eV, or 54% of their measured size. Most guests' measurements are of the triple product, which includes segregation, and were compared with the route's top over the guest in the perfect crystal. The median of three of our higher-energy boundaries stood for a polycrystal. Each was taken in its easiest direction, though a real polycrystal needs the harder ones too.", "clean_boundary": {"method": "r²SCAN", "crystal": "hcp", "disorientation_deg": 64.8, "energy_J_m2": 0.768, "excess_volume_A": 0.13, "work_of_separation_J_m2": 6.07, "roomiest_hole_radius_A": 2.03, "roomiest_hole_radius_in_the_bulk_A": 1.89, "repeat_in_coincidence_cells": 1, "found_by": "A search of 2,347 trials on interatomic potentials, ranked by the learned PET-MAD, varied the grains' slide, the boundary's number of atoms and its repeat, at the crystal's composition. r²SCAN relaxed the lowest candidates, and this is the lowest of those that ended soundly, or the simplest that ties with it."}, "in_the_perfect_crystal": [{"defect": "Si on a site", "searched": {"PET-MAD": {"starts": 5, "forms": 1}, "r²SCAN": {"forms": 1}}, "forms": [{"form": "A", "Si": {"neighbours_A": {"Ru": [2.64, 2.64, 2.64, 2.64, 2.64, 2.64, 2.71, 2.71, 2.71, 2.71, 2.71, 2.72]}, "next_atom_beyond_those_A": 3.78, "Voronoi_volume_A3": 13.5, "from_the_nearest_Ru_site_A": 0.0, "Bader_charge_e": 0.35}, "over_the_lowest_form_eV": {"r²SCAN": 0.0}}], "lowest_form_over_the_lowest_state_of_Si_here_eV": {"r²SCAN": 0.0, "PBEsol": 0.0, "RPBE": 0.0}}, {"defect": "Si in place of Ru, with one Ru vacancy", "searched": {"PET-MAD": {"starts": 40, "forms": 11, "paths": 30}, "r²SCAN": {"forms": 4, "paths": 2, "further_tops_looked_at": 1}}, "forms": [{"form": "A", "Si": {"neighbours_A": {"Ru": [2.61, 2.61, 2.66, 2.66, 2.66, 2.66, 2.66, 2.7, 2.7, 2.73, 2.73]}, "next_atom_beyond_those_A": 3.77, "Voronoi_volume_A3": 14.5, "from_the_nearest_Ru_site_A": 0.02, "Bader_charge_e": 0.31}, "emptiest_Ru_site_before_it_was_emptied": {"neighbours_A": {"Ru": [2.64, 2.64, 2.64, 2.64, 2.64, 2.64, 2.7, 2.7, 2.7, 2.7, 2.7, 2.7]}, "next_atom_beyond_those_A": 3.78, "Voronoi_volume_A3": 13.5}, "nearest_atom_to_that_site_now_A": 2.6, "Si_to_that_A": 2.62, "over_the_lowest_form_eV": {"r²SCAN": 0.0}}, {"form": "B", "Si": {"neighbours_A": {"Ru": [2.63, 2.63, 2.63, 2.63, 2.64, 2.64, 2.66, 2.68, 2.73, 2.74, 2.75]}, "next_atom_beyond_those_A": 3.75, "Voronoi_volume_A3": 14.5, "from_the_nearest_Ru_site_A": 0.04, "Bader_charge_e": 0.3}, "emptiest_Ru_site_before_it_was_emptied": {"neighbours_A": {"Ru": [2.64, 2.64, 2.64, 2.64, 2.64, 2.64, 2.7, 2.7, 2.7, 2.7, 2.7, 2.7]}, "next_atom_beyond_those_A": 3.78, "Voronoi_volume_A3": 13.5}, "nearest_atom_to_that_site_now_A": 2.61, "Si_to_that_A": 2.71, "over_the_lowest_form_eV": {"r²SCAN": 0.09}}], "lowest_form_over_the_lowest_state_of_Si_here_eV": {"r²SCAN": 2.53, "PBEsol": 2.74, "RPBE": 2.38}, "main_hops": [{"hop": 1, "between_forms": ["A", "A"], "atoms_that_move_A": [["Si", 2.6]], "Si_at_the_top": {"neighbours_A": {"Ru": [2.37, 2.37, 2.37, 2.37]}, "next_atom_beyond_those_A": 2.99, "Voronoi_volume_A3": 16.8, "Bader_charge_e": 0.76}, "top_over_its_two_ends_eV": {"r²SCAN": [0.66, 0.66]}, "top_over_the_lowest_form_eV": {"r²SCAN": 0.66}}, {"hop": 2, "between_forms": ["A", "B"], "atoms_that_move_A": [["Ru", 2.58]], "Ru_at_the_top": {"neighbours_A": {"Si": [2.35], "Ru": [2.42, 2.5, 2.63, 2.79, 2.83]}, "next_atom_beyond_those_A": 3.06, "Voronoi_volume_A3": 17.2, "Bader_charge_e": -0.17}, "top_over_its_two_ends_eV": {"r²SCAN": [1.79, 1.7]}, "top_over_the_lowest_form_eV": {"r²SCAN": 1.79}}], "lowest_route_in_any_direction": {"hops_in_a_repeat": 6, "repeat_A": 4.26, "highest_hop": 2, "migration_barrier_eV": {"r²SCAN": 1.79, "PBEsol": 1.88, "RPBE": 1.64}}}, {"defect": "Si as an interstitial, or on a site beside an interstitial Ru atom", "not_calculated": "The learned potential put this defect's forms, and any routes that it found, over 1 eV above another's."}], "at_the_boundary": [{"defect": "Si on a site", "searched": {"PET-MAD": {"starts": 20, "forms": 4}, "r²SCAN": {"forms": 3}}, "forms": [{"form": "A", "Si": {"height_A": 1.3, "neighbours_A": {"Ru": [2.49, 2.59, 2.59, 2.62, 2.63, 2.64, 2.67, 2.67, 2.69, 2.75, 2.79]}, "next_atom_beyond_those_A": 3.68, "Voronoi_volume_A3": 13.7, "from_the_nearest_Ru_site_A": 0.06, "Bader_charge_e": 0.38}, "over_the_lowest_form_eV": {"r²SCAN": 0.0}}], "lowest_form_over_the_lowest_state_of_Si_here_eV": {"r²SCAN": 0.0, "PBEsol": 0.0, "RPBE": 0.0}}, {"defect": "Si in place of Ru, with one Ru vacancy", "searched": {"PET-MAD": {"starts": 164, "forms": 134, "paths": 356}, "r²SCAN": {"forms": 15, "paths": 14, "further_tops_looked_at": 3}}, "forms": [{"form": "A", "Si": {"height_A": 1.29, "neighbours_A": {"Ru": [2.46, 2.55, 2.61, 2.61, 2.63, 2.64, 2.66, 2.71, 2.75, 2.82]}, "next_atom_beyond_those_A": 3.55, "Voronoi_volume_A3": 14.9, "from_the_nearest_Ru_site_A": 0.08, "Bader_charge_e": 0.38}, "emptiest_Ru_site_before_it_was_emptied": {"height_A": 1.25, "neighbours_A": {"Ru": [2.5, 2.61, 2.63, 2.65, 2.65, 2.67, 2.67, 2.67, 2.68, 2.75, 2.76]}, "next_atom_beyond_those_A": 3.64, "Voronoi_volume_A3": 13.8}, "nearest_atom_to_that_site_now_A": 2.38, "Si_to_that_A": 2.58, "over_the_lowest_form_eV": {"r²SCAN": 0.0}}, {"form": "B", "Si": {"height_A": 0.01, "neighbours_A": {"Ru": [2.61, 2.62, 2.64, 2.67, 2.67, 2.68, 2.71, 2.73, 2.75, 2.79, 2.79]}, "next_atom_beyond_those_A": 3.77, "Voronoi_volume_A3": 14.8, "from_the_nearest_Ru_site_A": 0.04, "Bader_charge_e": 0.28}, "emptiest_Ru_site_before_it_was_emptied": {"height_A": 1.25, "neighbours_A": {"Ru": [2.5, 2.61, 2.63, 2.65, 2.65, 2.67, 2.67, 2.67, 2.68, 2.75, 2.76]}, "next_atom_beyond_those_A": 3.64, "Voronoi_volume_A3": 13.8}, "nearest_atom_to_that_site_now_A": 2.36, "Si_to_that_A": 2.67, "over_the_lowest_form_eV": {"r²SCAN": 0.2}}, {"form": "C", "Si": {"height_A": 1.29, "neighbours_A": {"Ru": [2.48, 2.57, 2.58, 2.61, 2.62, 2.65, 2.66, 2.66, 2.71, 2.75, 2.77]}, "next_atom_beyond_those_A": 3.68, "Voronoi_volume_A3": 13.5, "from_the_nearest_Ru_site_A": 0.04, "Bader_charge_e": 0.37}, "emptiest_Ru_site_before_it_was_emptied": {"height_A": 1.25, "neighbours_A": {"Ru": [2.5, 2.61, 2.63, 2.65, 2.65, 2.67, 2.67, 2.67, 2.68, 2.75, 2.76]}, "next_atom_beyond_those_A": 3.64, "Voronoi_volume_A3": 13.8}, "nearest_atom_to_that_site_now_A": 2.25, "Si_to_that_A": 3.68, "over_the_lowest_form_eV": {"r²SCAN": 0.23}}, {"form": "D", "Si": {"height_A": 0.05, "neighbours_A": {"Ru": [2.57, 2.63, 2.63, 2.67, 2.68, 2.68, 2.69, 2.7, 2.74, 2.77, 2.78]}, "next_atom_beyond_those_A": 3.77, "Voronoi_volume_A3": 14.7, "from_the_nearest_Ru_site_A": 0.06, "Bader_charge_e": 0.27}, "emptiest_Ru_site_before_it_was_emptied": {"height_A": 1.25, "neighbours_A": {"Ru": [2.5, 2.61, 2.63, 2.65, 2.65, 2.67, 2.67, 2.67, 2.68, 2.75, 2.76]}, "next_atom_beyond_those_A": 3.64, "Voronoi_volume_A3": 13.8}, "nearest_atom_to_that_site_now_A": 2.34, "Si_to_that_A": 2.79, "over_the_lowest_form_eV": {"r²SCAN": 0.26}}, {"form": "E", "Si": {"height_A": 1.21, "neighbours_A": {"Ru": [2.6, 2.61, 2.62, 2.63, 2.64, 2.64, 2.7, 2.71, 2.71, 2.73]}, "next_atom_beyond_those_A": 3.58, "Voronoi_volume_A3": 15.5, "from_the_nearest_Ru_site_A": 0.04, "Bader_charge_e": 0.32}, "emptiest_Ru_site_before_it_was_emptied": {"height_A": 1.25, "neighbours_A": {"Ru": [2.5, 2.61, 2.63, 2.65, 2.65, 2.67, 2.67, 2.67, 2.68, 2.75, 2.76]}, "next_atom_beyond_those_A": 3.64, "Voronoi_volume_A3": 13.8}, "nearest_atom_to_that_site_now_A": 2.46, "Si_to_that_A": 2.46, "over_the_lowest_form_eV": {"r²SCAN": 0.29}}, {"form": "F", "Si": {"height_A": 1.35, "neighbours_A": {"Ru": [2.48, 2.55, 2.56, 2.57, 2.58, 2.61, 2.63, 2.69, 2.71, 2.76]}, "next_atom_beyond_those_A": 3.61, "Voronoi_volume_A3": 14.2, "from_the_nearest_Ru_site_A": 0.15, "Bader_charge_e": 0.36}, "emptiest_Ru_site_before_it_was_emptied": {"height_A": 0.0, "neighbours_A": {"Ru": [2.65, 2.65, 2.67, 2.67, 2.69, 2.69, 2.73, 2.73, 2.75, 2.75, 2.76, 2.76]}, "next_atom_beyond_those_A": 3.81, "Voronoi_volume_A3": 14.2}, "nearest_atom_to_that_site_now_A": 2.6, "Si_to_that_A": 2.89, "over_the_lowest_form_eV": {"r²SCAN": 0.42}}, {"form": "G", "Si": {"height_A": 0.03, "neighbours_A": {"Ru": [2.59, 2.66, 2.67, 2.67, 2.68, 2.68, 2.68, 2.68, 2.7, 2.78, 2.8]}, "next_atom_beyond_those_A": 3.72, "Voronoi_volume_A3": 14.8, "from_the_nearest_Ru_site_A": 0.11, "Bader_charge_e": 0.26}, "emptiest_Ru_site_before_it_was_emptied": {"height_A": 2.32, "neighbours_A": {"Ru": [2.61, 2.65, 2.65, 2.65, 2.66, 2.67, 2.68, 2.69, 2.71, 2.72, 2.73, 2.73]}, "next_atom_beyond_those_A": 3.73, "Voronoi_volume_A3": 13.6}, "nearest_atom_to_that_site_now_A": 2.55, "Si_to_that_A": 2.77, "over_the_lowest_form_eV": {"r²SCAN": 0.67}}, {"form": "H", "Si": {"height_A": 2.33, "neighbours_A": {"Ru": [2.58, 2.63, 2.64, 2.64, 2.66, 2.66, 2.7, 2.7, 2.71, 2.71, 2.72]}, "next_atom_beyond_those_A": 3.75, "Voronoi_volume_A3": 14.4, "from_the_nearest_Ru_site_A": 0.01, "Bader_charge_e": 0.3}, "emptiest_Ru_site_before_it_was_emptied": {"height_A": 0.0, "neighbours_A": {"Ru": [2.65, 2.65, 2.67, 2.67, 2.69, 2.69, 2.73, 2.73, 2.75, 2.75, 2.76, 2.76]}, "next_atom_beyond_those_A": 3.81, "Voronoi_volume_A3": 14.2}, "nearest_atom_to_that_site_now_A": 2.6, "Si_to_that_A": 2.7, "over_the_lowest_form_eV": {"r²SCAN": 0.7}}], "lowest_form_over_the_lowest_state_of_Si_here_eV": {"r²SCAN": 1.98, "PBEsol": 2.16, "RPBE": 1.86}, "main_hops": [{"hop": 1, "between_forms": ["D", "F"], "atoms_that_move_A": [["Si", 2.94]], "Si_at_the_top": {"height_A": 0.81, "neighbours_A": {"Ru": [2.31, 2.32, 2.42]}, "next_atom_beyond_those_A": 2.71, "Voronoi_volume_A3": 17.1, "Bader_charge_e": 0.83}, "top_over_its_two_ends_eV": {"r²SCAN": [0.9, 0.75]}, "top_over_the_lowest_form_eV": {"r²SCAN": 1.17}}, {"hop": 2, "between_forms": ["G", "H"], "atoms_that_move_A": [["Si", 2.78]], "Si_at_the_top": {"height_A": 1.2, "neighbours_A": {"Ru": [2.35, 2.36, 2.39, 2.4]}, "next_atom_beyond_those_A": 2.98, "Voronoi_volume_A3": 17.2, "Bader_charge_e": 0.73}, "top_over_its_two_ends_eV": {"r²SCAN": [0.77, 0.75]}, "top_over_the_lowest_form_eV": {"r²SCAN": 1.45}}, {"hop": 3, "between_forms": ["E", "C"], "atoms_that_move_A": [["Ru", 2.56]], "Ru_at_the_top": {"height_A": 1.04, "neighbours_A": {"Ru": [2.44, 2.45, 2.5, 2.54, 2.73, 2.84, 3.0], "Si": [2.75]}, "next_atom_beyond_those_A": 3.29, "Voronoi_volume_A3": 16.5, "Bader_charge_e": 0.05}, "top_over_its_two_ends_eV": {"r²SCAN": [1.25, 1.3]}, "top_over_the_lowest_form_eV": {"r²SCAN": 1.54}}, {"hop": 4, "between_forms": ["one that isn't listed", "one that isn't listed"], "atoms_that_move_A": [["Ru", 2.73]], "Ru_at_the_top": {"height_A": 0.78, "neighbours_A": {"Si": [2.37], "Ru": [2.4, 2.53, 2.74, 2.8, 2.81, 2.96]}, "next_atom_beyond_those_A": 3.09, "Voronoi_volume_A3": 17.5, "Bader_charge_e": -0.1}, "top_over_the_lowest_form_eV": {"r²SCAN": 1.66}}, {"hop": 5, "between_forms": ["one that isn't listed", "H"], "atoms_that_move_A": [["Ru", 2.53]], "Ru_at_the_top": {"height_A": 0.1, "neighbours_A": {"Si": [2.42], "Ru": [2.55, 2.66, 2.69, 2.7, 2.72, 2.73, 2.77]}, "next_atom_beyond_those_A": 3.35, "Voronoi_volume_A3": 17.5, "Bader_charge_e": -0.09, "moment_muB": 0.6}, "top_over_the_lowest_form_eV": {"r²SCAN": 1.69}}, {"hop": 6, "between_forms": ["one that isn't listed", "one that isn't listed"], "atoms_that_move_A": [["Ru", 2.65]], "Ru_at_the_top": {"height_A": 1.57, "neighbours_A": {"Si": [2.34], "Ru": [2.49, 2.53, 2.63, 2.68]}, "next_atom_beyond_those_A": 3.01, "Voronoi_volume_A3": 17.1, "Bader_charge_e": -0.21}, "top_over_the_lowest_form_eV": {"r²SCAN": 1.7}}, {"hop": 7, "between_forms": ["G", "B"], "atoms_that_move_A": [["Ru", 2.57]], "Ru_at_the_top": {"height_A": 1.63, "neighbours_A": {"Si": [2.37], "Ru": [2.47, 2.5, 2.57, 2.71, 2.76, 2.95, 3.0]}, "next_atom_beyond_those_A": 3.08, "Voronoi_volume_A3": 16.7, "Bader_charge_e": -0.2}, "top_over_its_two_ends_eV": {"r²SCAN": [1.08, 1.55]}, "top_over_the_lowest_form_eV": {"r²SCAN": 1.75}}], "lowest_route_along_[1-100]": {"hops_in_a_repeat": 10, "repeat_A": {"[1-100]": 4.68, "[11-2-3]": 0.0}, "highest_hop": 7, "migration_barrier_eV": {"r²SCAN": 1.75, "PBEsol": 1.86, "RPBE": 1.62}}, "lowest_route_along_[11-2-3]": {"hops_in_a_repeat": 14, "repeat_A": {"[1-100]": 0.0, "[11-2-3]": 5.05}, "highest_hop": 3, "migration_barrier_eV": {"r²SCAN": 1.54, "PBEsol": 1.59, "RPBE": 1.43}}}, {"defect": "Si as an interstitial, or on a site beside an interstitial Ru atom", "searched": {"PET-MAD": {"starts": 118, "forms": 30, "paths": 491}, "r²SCAN": {"forms": 5, "paths": 4, "further_tops_looked_at": 11}}, "forms": [{"form": "A", "Si": {"height_A": 0.0, "neighbours_A": {"Ru": [2.21, 2.24, 2.24, 2.25, 2.3, 2.3, 2.56, 2.56]}, "next_atom_beyond_those_A": 3.05, "Voronoi_volume_A3": 10.4, "from_the_nearest_Ru_site_A": 1.87, "Bader_charge_e": 1.37}, "over_the_lowest_form_eV": {"r²SCAN": 0.0}}, {"form": "B", "Si": {"height_A": 1.68, "neighbours_A": {"Ru": [2.22, 2.32, 2.34, 2.44, 2.47, 2.7, 2.75, 2.77]}, "next_atom_beyond_those_A": 2.85, "Voronoi_volume_A3": 12.6, "from_the_nearest_Ru_site_A": 0.56, "Bader_charge_e": 1.09}, "Ru_atom_farthest_off_a_site": {"height_A": 0.14, "neighbours_A": {"Si": [2.22], "Ru": [2.26, 2.27]}, "next_atom_beyond_those_A": 2.53, "Voronoi_volume_A3": 12.5, "from_the_nearest_Ru_site_A": 1.54}, "Si_to_that_A": 2.22, "host_atoms_well_off_their_sites": 1, "over_the_lowest_form_eV": {"r²SCAN": 1.56}}], "lowest_form_over_the_lowest_state_of_Si_here_eV": {"r²SCAN": 1.69, "PBEsol": 1.88, "RPBE": 1.56}, "main_hops": [{"hop": 1, "between_forms": ["A", "A"], "atoms_that_move_A": [["Si", 3.17]], "Si_at_the_top": {"height_A": 0.56, "neighbours_A": {"Ru": [2.11, 2.17, 2.17, 2.31, 2.46]}, "next_atom_beyond_those_A": 2.7, "Voronoi_volume_A3": 12.3, "Bader_charge_e": 1.67}, "top_over_its_two_ends_eV": {"r²SCAN": [2.8, 2.8]}, "top_over_the_lowest_form_eV": {"r²SCAN": 2.8}}, {"hop": 2, "between_forms": ["A", "B"], "atoms_that_move_A": [["Si", 3.52], ["Ru", 1.67]], "Si_at_the_top": {"height_A": 1.2, "neighbours_A": {"Ru": [2.11, 2.12, 2.15, 2.4, 2.47, 2.47, 2.55]}, "next_atom_beyond_those_A": 2.88, "Voronoi_volume_A3": 11.0, "Bader_charge_e": 1.56}, "top_over_its_two_ends_eV": {"r²SCAN": [3.13, 1.57]}, "top_over_the_lowest_form_eV": {"r²SCAN": 3.13}}], "lowest_route_along_[1-100]": {"hops_in_a_repeat": 4, "repeat_A": {"[1-100]": 4.68, "[11-2-3]": 0.0}, "highest_hop": 2, "migration_barrier_eV": {"r²SCAN": 3.13, "PBEsol": 3.26, "RPBE": 2.92}}, "lowest_route_along_[11-2-3]": {"hops_in_a_repeat": 2, "repeat_A": {"[1-100]": 0.0, "[11-2-3]": 5.05}, "highest_hop": 1, "migration_barrier_eV": {"r²SCAN": 2.8, "PBEsol": 2.89, "RPBE": 2.58}}}], "result": {"in the perfect crystal": {"carried_in_r²SCAN_by": "Si in place of Ru, with one Ru vacancy", "activation_energy_eV": {"r²SCAN": 4.32, "PBEsol": 4.62, "RPBE": 4.01}}, "along [1-100]": {"carried_in_r²SCAN_by": "Si in place of Ru, with one Ru vacancy", "activation_energy_eV": {"r²SCAN": 3.74, "PBEsol": 4.02, "RPBE": 3.49}}, "along [11-2-3]": {"carried_in_r²SCAN_by": "Si in place of Ru, with one Ru vacancy", "activation_energy_eV": {"r²SCAN": 3.52, "PBEsol": 3.75, "RPBE": 3.3}}, "segregation_energy_eV_negative_if_bound": {"r²SCAN": -0.33, "PBEsol": -0.35, "RPBE": -0.32}, "easiest_top_over_the_lowest_state_in_the_perfect_crystal_eV": {"r²SCAN": 3.19, "PBEsol": 3.4, "RPBE": 2.98}, "easiest_direction_less_the_perfect_crystal_eV": {"r²SCAN": -0.8, "PBEsol": -0.87, "RPBE": -0.72}, "agreement": "The methods agree on the sign. In r²SCAN, PBEsol and RPBE the activation energy is lower along the boundary. They span 0.15 eV, or 17% of the largest.", "with_the_segregation_energy_counted": {"about": "That difference plus the segregation energy is the change in the activation energy of the flux of Si, while it's dilute and in equilibrium with the perfect crystal. A strongly bound one soon fills its sites, and then gains less.", "easiest_direction_less_the_perfect_crystal_eV": {"r²SCAN": -1.13, "PBEsol": -1.22, "RPBE": -1.04}, "agreement": "The methods agree on the sign. In r²SCAN, PBEsol and RPBE that flux has a lower activation energy along the boundary. They span 0.18 eV, or 15% of the largest."}, "log10_rates": {"about": "The common logarithm of (kT/h) exp(−E/kT), per second, with that activation energy as E. The prefactor is assumed, and entropies and correlation are left out, so it may be off by a few powers of ten.", "at_100_C": {"easiest direction": {"r²SCAN": -34.7, "PBEsol": -37.8, "RPBE": -31.7, "spread": 6.1}, "perfect crystal": {"r²SCAN": -45.5, "PBEsol": -49.5, "RPBE": -41.3, "spread": 8.2}}, "at_400_C": {"easiest direction": {"r²SCAN": -13.2, "PBEsol": -14.9, "RPBE": -11.6, "spread": 3.3}, "perfect crystal": {"r²SCAN": -19.2, "PBEsol": -21.4, "RPBE": -16.9, "spread": 4.5}}}}, "structures": {"of": "Si in place of Ru, with one Ru vacancy, at the boundary, relaxed in r²SCAN", "cell_A": [[9.3673, 5.0477, 0.0], [0.0, 10.0955, 0.0], [0.0, 0.0, 25.3809]], "boundary_at_z_A": 12.69, "symbols": "Ru Ru Ru Ru Ru Ru Ru Ru Ru Ru Ru Ru Ru Ru Ru Ru Ru Ru Ru Ru Ru Ru Ru Ru Ru Ru Ru Ru Ru Ru Ru Ru Ru Ru Ru Ru Ru Ru Ru Ru Ru Ru Ru Ru Ru Ru Ru Ru Ru Ru Ru Ru Ru Ru Ru Ru Ru Ru Ru Ru Ru Ru Ru Ru Ru Ru Ru Ru Ru Ru Ru Ru Ru Ru Ru Ru Ru Ru Ru Ru Ru Ru Ru Ru Ru Ru Ru Ru Ru Ru Ru Ru Ru Ru Ru Ru Ru Ru Ru Ru Ru Ru Ru Ru Ru Ru Ru Ru Ru Ru Ru Ru Ru Ru Ru Ru Ru Ru Ru Ru Ru Ru Ru Ru Ru Ru Ru Ru Ru Ru Ru Ru Ru Ru Ru Ru Ru Ru Ru Ru Ru Ru Ru Ru Ru Ru Ru Ru Ru Ru Ru Ru Ru Ru Ru Ru Ru Ru Ru Ru Ru Ru Ru Ru Ru Ru Ru Ru Ru Ru Ru Ru Ru Ru Si", "lowest_form_A": [[0.76, 2.33, 0.0], [1.58, 4.86, 0.0], [3.11, 3.06, 1.25], [3.92, 0.54, 1.25], [3.11, 3.06, 24.13], [3.92, 0.54, 24.13], [0.76, 7.38, 0.0], [1.58, 9.9, 0.0], [3.11, 8.11, 1.25], [3.92, 5.59, 1.25], [3.11, 8.11, 24.13], [3.92, 5.59, 24.13], [5.45, 7.38, 0.0], [6.26, 9.9, 0.0], [7.79, 8.11, 1.25], [8.6, 5.59, 1.25], [7.79, 8.11, 24.13], [8.6, 5.59, 24.13], [5.45, 12.43, 0.0], [6.26, 14.95, 0.0], [7.79, 13.16, 1.25], [8.6, 10.64, 1.25], [7.79, 13.16, 24.13], [8.6, 10.64, 24.13], [1.58, 1.25, 2.33], [0.76, 3.77, 2.33], [3.91, 1.97, 3.51], [3.12, 4.5, 3.52], [1.56, 2.69, 4.64], [0.78, 0.17, 4.63], [3.9, 3.43, 5.8], [3.12, 0.91, 5.79], [0.78, 1.62, 6.93], [1.56, 4.15, 6.92], [3.12, 2.34, 8.08], [3.9, 4.87, 8.07], [0.78, 3.1, 9.21], [1.55, 0.55, 9.24], [3.9, 1.26, 10.36], [3.09, 3.8, 10.38], [0.76, 4.55, 11.43], [3.93, 2.72, 12.71], [3.1, 0.17, 12.68], [1.58, 1.97, 13.86], [0.76, 4.51, 13.94], [3.11, 3.79, 15.0], [3.92, 1.28, 15.0], [0.78, 3.07, 16.16], [1.56, 0.55, 16.13], [3.12, 2.34, 17.29], [3.91, 4.88, 17.31], [0.79, 1.61, 18.45], [1.56, 4.14, 18.46], [3.91, 3.42, 19.58], [3.12, 0.9, 19.59], [1.56, 2.69, 20.75], [0.78, 0.17, 20.75], [3.91, 1.97, 21.87], [3.12, 4.49, 21.87], [0.76, 3.77, 23.05], [1.58, 1.25, 23.05], [1.58, 6.3, 2.33], [0.76, 8.82, 2.33], [3.9, 7.02, 3.51], [3.12, 9.55, 3.51], [1.56, 7.75, 4.64], [0.78, 5.22, 4.63], [3.9, 8.48, 5.78], [3.12, 5.95, 5.8], [0.78, 6.68, 6.94], [1.57, 9.2, 6.93], [3.13, 7.41, 8.07], [3.9, 9.93, 8.07], [0.77, 8.13, 9.2], [1.58, 5.6, 9.21], [3.91, 6.31, 10.36], [3.12, 8.82, 10.36], [1.52, 7.11, 11.48], [3.92, 7.76, 12.69], [3.1, 5.26, 12.67], [1.58, 7.03, 13.94], [0.8, 9.53, 13.82], [3.12, 8.83, 15.01], [3.93, 6.31, 15.01], [0.78, 8.14, 16.15], [1.57, 5.6, 16.19], [3.13, 7.4, 17.3], [3.91, 9.92, 17.31], [0.78, 6.67, 18.46], [1.56, 9.19, 18.45], [3.91, 8.47, 19.59], [3.12, 5.95, 19.59], [1.56, 7.74, 20.75], [0.78, 5.21, 20.75], [3.91, 7.02, 21.87], [3.12, 9.54, 21.87], [0.76, 8.82, 23.05], [1.58, 6.3, 23.05], [6.26, 6.3, 2.33], [5.44, 8.82, 2.33], [8.59, 7.02, 3.51], [7.8, 9.54, 3.52], [6.24, 7.74, 4.63], [5.46, 5.22, 4.63], [8.59, 8.47, 5.8], [7.8, 5.95, 5.8], [5.46, 6.66, 6.92], [6.24, 9.19, 6.92], [7.81, 7.4, 8.08], [8.58, 9.93, 8.07], [5.43, 8.13, 9.21], [6.26, 5.61, 9.21], [8.62, 6.31, 10.36], [7.8, 8.84, 10.37], [6.26, 7.04, 11.45], [5.45, 9.56, 11.45], [8.66, 7.72, 12.66], [7.79, 5.21, 12.68], [6.27, 7.03, 13.93], [5.44, 9.55, 13.93], [7.79, 8.84, 15.01], [8.62, 6.3, 14.98], [5.46, 8.12, 16.18], [6.26, 5.6, 16.19], [7.82, 7.4, 17.3], [8.6, 9.92, 17.29], [5.46, 6.66, 18.46], [6.25, 9.18, 18.46], [8.59, 8.47, 19.59], [7.81, 5.95, 19.59], [6.25, 7.74, 20.75], [5.47, 5.21, 20.75], [8.59, 7.02, 21.87], [7.8, 9.54, 21.87], [5.45, 8.82, 23.05], [6.26, 6.3, 23.05], [6.26, 11.34, 2.33], [5.45, 13.87, 2.33], [8.59, 12.07, 3.51], [7.8, 14.59, 3.51], [6.24, 12.79, 4.63], [5.47, 10.27, 4.63], [8.59, 13.53, 5.78], [7.8, 11.0, 5.79], [5.46, 11.72, 6.92], [6.25, 14.24, 6.92], [7.8, 12.44, 8.07], [8.59, 14.97, 8.09], [5.48, 13.18, 9.21], [6.24, 10.65, 9.21], [8.6, 11.38, 10.37], [7.8, 13.89, 10.36], [6.25, 12.08, 11.45], [5.45, 14.61, 11.45], [8.6, 12.81, 12.68], [7.79, 10.27, 12.69], [6.27, 12.08, 13.93], [5.47, 14.6, 13.93], [7.79, 13.89, 15.01], [8.6, 11.36, 15.01], [5.46, 13.17, 16.18], [6.26, 10.64, 16.19], [7.81, 12.45, 17.3], [8.59, 14.97, 17.3], [5.47, 11.71, 18.46], [6.25, 14.24, 18.47], [8.59, 13.52, 19.59], [7.81, 11.0, 19.58], [6.25, 12.78, 20.75], [5.47, 10.26, 20.75], [8.59, 12.07, 21.87], [7.8, 14.59, 21.87], [5.45, 13.87, 23.05], [6.26, 11.34, 23.05], [1.56, 1.92, 11.4]], "top_of_the_easiest_route_A": [[0.76, 2.33, 0.0], [1.58, 4.86, 0.0], [3.11, 3.06, 1.25], [3.92, 0.54, 1.25], [3.11, 3.06, 24.13], [3.92, 0.54, 24.13], [0.76, 7.38, 0.0], [1.58, 9.9, 0.0], [3.11, 8.11, 1.25], [3.92, 5.59, 1.25], [3.11, 8.11, 24.13], [3.92, 5.59, 24.13], [5.45, 7.38, 0.0], [6.26, 9.9, 0.0], [7.79, 8.11, 1.25], [8.6, 5.59, 1.25], [7.79, 8.11, 24.13], [8.6, 5.59, 24.13], [5.45, 12.43, 0.0], [6.26, 14.95, 0.0], [7.79, 13.16, 1.25], [8.6, 10.64, 1.25], [7.79, 13.16, 24.13], [8.6, 10.64, 24.13], [1.58, 1.25, 2.33], [0.76, 3.77, 2.33], [3.91, 1.96, 3.51], [3.12, 4.49, 3.51], [1.57, 2.68, 4.63], [0.79, 0.16, 4.63], [3.92, 3.42, 5.79], [3.13, 0.89, 5.79], [0.8, 1.6, 6.92], [1.57, 4.12, 6.91], [3.13, 2.33, 8.07], [3.92, 4.85, 8.07], [0.81, 3.05, 9.21], [1.59, 0.51, 9.22], [3.94, 1.25, 10.34], [3.11, 3.77, 10.39], [0.78, 4.48, 11.44], [3.95, 2.72, 12.69], [3.2, 0.24, 12.64], [0.78, 4.54, 13.96], [3.08, 3.83, 15.0], [3.87, 1.3, 15.01], [0.79, 3.1, 16.14], [1.54, 0.57, 16.21], [3.1, 2.36, 17.3], [3.88, 4.89, 17.3], [0.76, 1.64, 18.48], [1.54, 4.16, 18.45], [3.89, 3.44, 19.58], [3.11, 0.93, 19.59], [1.56, 2.7, 20.75], [0.77, 0.18, 20.75], [3.9, 1.98, 21.87], [3.12, 4.51, 21.87], [0.76, 3.78, 23.05], [1.58, 1.26, 23.05], [1.58, 6.29, 2.32], [0.77, 8.82, 2.33], [3.91, 7.01, 3.51], [3.12, 9.54, 3.51], [1.57, 7.73, 4.63], [0.79, 5.21, 4.63], [3.92, 8.46, 5.78], [3.13, 5.93, 5.8], [0.8, 6.65, 6.92], [1.58, 9.18, 6.94], [3.14, 7.38, 8.08], [3.92, 9.9, 8.07], [0.79, 8.08, 9.18], [1.58, 5.55, 9.19], [3.95, 6.3, 10.37], [3.14, 8.8, 10.35], [1.6, 7.0, 11.42], [0.84, 9.47, 11.55], [3.92, 7.76, 12.69], [3.11, 5.25, 12.71], [1.51, 7.12, 13.9], [0.96, 10.55, 13.74], [3.08, 8.86, 15.0], [3.91, 6.34, 15.01], [0.75, 8.15, 16.2], [1.56, 5.63, 16.17], [3.12, 7.43, 17.3], [3.88, 9.95, 17.31], [0.77, 6.7, 18.43], [1.55, 9.21, 18.46], [3.89, 8.49, 19.6], [3.11, 5.96, 19.58], [1.55, 7.75, 20.75], [0.77, 5.23, 20.75], [3.9, 7.03, 21.87], [3.11, 9.55, 21.87], [0.76, 8.83, 23.05], [1.58, 6.3, 23.05], [6.27, 6.29, 2.33], [5.45, 8.82, 2.33], [8.6, 7.01, 3.51], [7.81, 9.54, 3.51], [6.25, 7.73, 4.63], [5.47, 5.2, 4.63], [8.6, 8.46, 5.79], [7.82, 5.94, 5.79], [5.48, 6.64, 6.92], [6.26, 9.17, 6.91], [7.83, 7.38, 8.07], [8.6, 9.9, 8.07], [5.49, 8.09, 9.19], [6.3, 5.58, 9.2], [8.62, 6.28, 10.38], [7.82, 8.81, 10.39], [6.29, 7.01, 11.47], [5.49, 9.52, 11.43], [8.76, 7.64, 12.72], [7.81, 5.2, 12.72], [6.25, 7.07, 13.93], [5.43, 9.58, 13.93], [7.78, 8.88, 15.0], [8.51, 6.41, 15.1], [5.42, 8.15, 16.18], [6.24, 5.62, 16.18], [7.78, 7.43, 17.35], [8.58, 9.94, 17.3], [5.45, 6.68, 18.47], [6.23, 9.21, 18.46], [8.58, 8.5, 19.6], [7.8, 5.97, 19.6], [6.24, 7.75, 20.76], [5.45, 5.23, 20.75], [8.59, 7.03, 21.88], [7.8, 9.55, 21.87], [5.44, 8.83, 23.05], [6.26, 6.3, 23.05], [6.27, 11.34, 2.33], [5.45, 13.86, 2.33], [8.6, 12.06, 3.51], [7.81, 14.58, 3.51], [6.26, 12.77, 4.63], [5.48, 10.25, 4.63], [8.6, 13.51, 5.78], [7.82, 10.99, 5.79], [5.48, 11.7, 6.91], [6.26, 14.22, 6.91], [7.82, 12.42, 8.08], [8.61, 14.95, 8.08], [5.48, 13.15, 9.19], [6.26, 10.62, 9.2], [8.62, 11.33, 10.37], [7.82, 13.86, 10.37], [6.28, 12.06, 11.44], [5.47, 14.58, 11.44], [8.59, 12.78, 12.7], [7.8, 10.26, 12.69], [6.27, 12.1, 13.93], [5.47, 14.62, 13.93], [7.81, 13.92, 15.02], [8.61, 11.38, 15.0], [5.47, 13.19, 16.17], [6.21, 10.67, 16.17], [7.78, 12.45, 17.31], [8.57, 14.98, 17.31], [5.45, 11.74, 18.46], [6.24, 14.25, 18.47], [8.58, 13.54, 19.6], [7.8, 11.01, 19.59], [6.24, 12.8, 20.75], [5.46, 10.28, 20.75], [8.59, 12.07, 21.87], [7.8, 14.6, 21.87], [5.44, 13.87, 23.05], [6.26, 11.35, 23.06], [1.57, 1.96, 11.52]]}, "run_times": ["search for forms and paths on the learned potential PET-MAD, 19 runs (95 to 177 atoms): 2 to 2,188 s each on 8 vCPUs (AMD EPYC, Intel Xeon).", "search for forms and paths on the learned potential PET-MAD, 2 runs (175 to 177 atoms): 946 to 5,242 s each on 16 vCPUs (AMD EPYC).", "r²SCAN relaxations of forms, paths and saddles in the DFT code, 45 runs (175 to 177 atoms): 163 to 3,692 s each on 16 vCPUs (AMD EPYC, AMD EPYC 9755, Intel Xeon, Intel Xeon 6975P-C, Intel Xeon Platinum 8259CL, Intel Xeon Platinum 8488C).", "r²SCAN single point, with a search for lower electronic states, in the DFT code, 20 runs (175 to 177 atoms): 61 to 82 s each on one H100.", "PBEsol stresses of the perfect crystal, for its lattice, in the DFT code (2 atoms): 13 s on 16 vCPUs (AMD EPYC).", "PBEsol single point, with a search for lower electronic states, in the DFT code, 8 runs (175 to 177 atoms): 26 to 36 s each on one H100.", "RPBE stresses of the perfect crystal, for its lattice, in the DFT code (2 atoms): 13 s on 16 vCPUs (AMD EPYC).", "RPBE single point, with a search for lower electronic states, in the DFT code, 9 runs (175 to 177 atoms): 26 to 32 s each on one H100.", "r²SCAN single point, with a search for lower electronic states, in the DFT code (176 atoms): 61 s on one H200.", "PBEsol single point, with a search for lower electronic states, in the DFT code (176 atoms): 31 s on one H200.", "r²SCAN relaxations of forms, paths and saddles in the DFT code, 6 runs (95 to 96 atoms): 190 to 654 s each on 8 vCPUs (AMD EPYC 9755, Intel Xeon 6975P-C).", "r²SCAN single point, with a search for lower electronic states, in the DFT code, 6 runs (95 to 96 atoms): 676 to 1,198 s each on 8 vCPUs (AMD EPYC, AMD EPYC 9755, Intel Xeon 6975P-C).", "PBEsol single point, with a search for lower electronic states, in the DFT code, 4 runs (95 to 96 atoms): 238 to 404 s each on 8 vCPUs (AMD EPYC, AMD EPYC 9755).", "RPBE single point, with a search for lower electronic states, in the DFT code, 4 runs (95 to 96 atoms): 251 to 828 s each on 8 vCPUs (AMD EPYC, AMD EPYC 9755, Intel Xeon Platinum 8488C)."]}